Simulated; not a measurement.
{"material": "R-3m As(0001) on Fm-3m ZrO₂(111)", "family": "metals on semiconductors and insulators", "design": {"substrate": "ZrO2 Fm-3m", "film": "As", "fit": 1}, "method": "One abrupt interface between two stoichiometric slabs in vacuum, at 0 K, with the film strained to the substrate. Indices are on the axes of each space group's standard setting. Each crystal was relaxed beforehand in r²SCAN+rVV10 in VASP. The learned potential PET-MAD ranked its faces and endings, and with D3 chose the arrangement, and but for magnetic metals and some other magnets set the film's thinning and inner displacements and each slab's far face, which DFT holds as they are. r²SCAN+rVV10 in our DFT code (PAW, 480 eV, dipole correction) relaxed up to 6 Å on each side of the interface, and the same atoms of each slab alone, for up to three pairs of endings. The values are those of the pair with the highest work of separation less the cost of its two cuts, which is the potential's less what the bare slabs gain in DFT. Band edges are those of the unstrained bulk crystals in HSE06, plus any spin–orbit shift from r²SCAN in VASP, lined up by the atoms' potentials in each slab's middle, and followed to the interface along any field there.", "check_against_measurements": {"summary": "The barriers were compared with published measurements on 249 pairs, whatever face was measured and with a pair's two barriers related by its measured gap, and were 0.45 eV off for electrons and 0.53 for holes (root mean square), with the largest misses on wide gaps. Their differences between two substrates under one metal beat predicting none, though for electrons only narrowly without the gaps of over 5 eV, but those between two metals on one substrate didn't: they were 0.44 eV off against 0.38, though 70% of those measured at 0.2 eV or more had the right sign. The works were compared with those of 62 pairs, mostly from liquid drops on ceramics or glass and then raised by 28% (the median by which the solid metals' calculated surface energies exceed their liquids' measured surface tensions), and were 0.76 J/m² too high on average, most of all on nitrides, SiC and diamond, and their differences were worse than predicting none (1.04 against 0.54 J/m²). The dipole is unchecked. Where two metals' barriers were calculated to differ by 0.65 eV or more, the measured difference was typically a third of that, so a ranking of metals is the calculation's, and may not hold in real contacts. The 25 electron barriers that were calculated at 0.6 eV or less, with 1.5 eV or more for holes, were 0.5 eV too low on average. About a fifth of the library was added after this comparison: most of its magnets, ordered alloys and semimetals, every crystal of over 24 atoms, and those with Pr, Nd or a noble gas. Eleven electron barriers with those metals, seven of them Cr's, were then 0.77 eV off, or 0.43 without Cr on BN, which was 2.2 eV too low. Three more were stopped unfinished.", "properties": {"electron barrier": {"bar": "missed, with an error in a change of substrate of 0.63 eV, against a bar of 0.40 and 1.31 for predicting no change", "least_change_taken_as_resolved": "0.65 eV"}, "hole barrier": {"bar": "missed, with an error in a change of substrate of 0.80 eV, against a bar of 0.40 and 1.71 for predicting no change", "least_change_taken_as_resolved": "0.8 eV"}}, "failed": {"a barrier's change between two metals on one substrate": "an error of 0.44 eV, against a bar of 0.40 and 0.38 for predicting no change", "work of separation": "an error in a change of 1.04 J/m², against a bar of 0.45 and 0.54 for predicting no change"}}, "known_limit": "Against measurements of liquid metals on crystals with a gap, this method's works of separation did worse than predicting no change. They are those of ideal, clean faces, and can be many times the measured ones, above all on diamond, SiC and nitrides. Our DFT code often warns that a k-mesh, which is shifted off Γ, lacks the crystal's symmetry. For 107 bulk crystals with that warning, the HSE06 gaps were within 0.1 eV of VASP's. Its effect on the slabs is untested.", "warnings": ["Nothing tests how far the two crystals would react in time, or whether this interface could be grown. Other faces, endings or oxygen contents can give very different values."], "caution": "Some of these results are doubtful; see the notes after them.", "substrate": {"formula": "ZrO2", "space_group": "Fm-3m", "lattice_lengths_A": [5.081, 5.081, 5.081], "face": "(111)", "cells_in_the_ending": 1, "outer_planes_before_relaxing": "O, Zr at 0.7 Å, O at 1.5 Å, O at 2.9 Å", "on_the_relaxed_bare_face": "each element's outermost atom lies at a depth of 0.0 Å for O and 0.8 Å for Zr", "hse06_gap_eV": 5.0, "r2scan_rvv10_gap_without_spin_orbit_coupling_eV": 3.89, "spin_orbit_coupling_included": true, "bare_ionisation_energy_eV": 7.88, "bare_electron_affinity_eV": 2.89}, "film": {"formula": "As", "space_group": "R-3m", "lattice_lengths_A": [3.765, 3.765, 10.711], "face": "(0001)", "cells_in_the_ending": 1, "outer_planes_before_relaxing": "As, As at 1.3 Å", "note": "The lattice lengths are the unstrained crystal's, and the bare levels the strained film's.", "bare_work_function_eV": 4.25}, "fit": "1 cell of As(0001) on 1 of ZrO₂(111), with [11-20] along [10-1], in 11.2 Å² and 29 atoms; the film is strained by −4.6% and −4.6% in the plane and +9.7% along its normal", "values": {"electron_barrier_eV": 1.81, "hole_barrier_eV": 3.19, "work_of_separation_J_per_m2": 0.53, "shortest_distance_across_A": 3.17, "interface_dipole_eV": -0.45}, "standard_errors": {}, "definitions": {"electron_barrier_eV": "The substrate's conduction edge less the Fermi level.", "hole_barrier_eV": "The Fermi level less the substrate's valence edge.", "work_of_separation_J_per_m2": "The energy to part the interface into two relaxed slabs, with the film still strained.", "shortest_distance_across_A": "The shortest distance between an atom of the substrate and one of the film.", "interface_dipole_eV": "How far joining raises the film's levels against the substrate's, from where a common vacuum level puts them."}, "search": ["the learned potential PET-MAD, with D3's dispersion, relaxed 32 placings, and has a work of separation of 0.60 J/m² for this one", "ZrO₂ ends, before relaxing and in one cell of its face, in O, Zr at 0.7 Å, O at 1.5 Å, O at 2.9 Å", "As ends, before relaxing and in one cell of its face, in As, As at 1.3 Å"], "other_endings": [], "bonding": "shortest distance across 3.17 Å (As–O, the film's atom first); contacts within 1.17 times their covalent radii and 0.7 Å of both atoms' shortest: As–Zr 8.9 per nm² at 3.17 Å", "structure": {"cell_A": [[3.593, 0.0, 0.0], [-1.796, 3.111, 0.0], [0.0, 0.0, 50.4]], "symbols": "O Zr O O Zr O O Zr O O Zr O O Zr O O Zr O O Zr O As As As As As As As As", "substrate_atoms": 21, "positions_from_the_learned_potential_A": [[0.0, 2.07, 7.44], [1.79, 3.1, 8.24], [1.8, 1.04, 8.98], [1.8, 3.11, 10.39], [1.79, 1.03, 11.13], [0.0, 2.07, 11.86], [1.8, 1.04, 13.33], [0.0, 2.07, 14.06], [-0.0, 0.0, 14.8], [0.0, 2.07, 16.26], [-0.0, 0.0, 17.0], [1.8, 1.04, 17.73], [-0.0, 0.0, 19.2], [1.8, 1.04, 19.93], [0.0, 2.07, 20.66], [1.8, 1.04, 22.14], [-0.0, 2.08, 22.85], [0.0, 0.0, 23.61], [0.0, 2.08, 25.03], [3.59, 0.01, 25.75], [1.8, 1.04, 26.54], [0.0, 2.08, 42.96], [0.0, 0.01, 41.59], [1.8, 1.04, 38.46], [-0.0, 2.07, 37.12], [1.79, 3.11, 34.54], [1.79, 1.04, 33.18], [-0.0, 2.08, 30.18], [3.59, 0.01, 28.87]], "relaxed_positions_A": [[0.0, 2.07, 7.44], [1.79, 3.1, 8.24], [1.8, 1.04, 8.98], [1.8, 3.11, 10.39], [1.79, 1.03, 11.13], [0.0, 2.07, 11.86], [1.8, 1.04, 13.33], [0.0, 2.07, 14.06], [0.0, 0.0, 14.8], [0.0, 2.07, 16.26], [0.0, 0.0, 17.0], [1.8, 1.04, 17.73], [0.0, 0.0, 19.2], [1.8, 1.04, 19.93], [0.0, 2.07, 20.66], [1.8, 1.04, 22.14], [-0.0, 2.07, 22.87], [-0.0, 0.0, 23.61], [-0.0, 2.08, 25.03], [3.59, 0.0, 25.76], [1.79, 1.04, 26.53], [0.04, 2.06, 43.1], [0.04, -0.02, 41.74], [1.84, 1.01, 38.61], [0.04, 2.05, 37.26], [1.84, 3.09, 34.68], [1.83, 1.02, 33.33], [-0.0, 2.08, 30.28], [3.59, 0.0, 28.94]], "largest_force_eV_per_A": 0.059}, "notes_on_the_results": {"warnings": ["As has few states at its Fermi level, which its faces, strain or doping can therefore move, and it's calculated without spin–orbit coupling."]}, "run_times": ["structure search with the learned potential PET-MAD and D3 (29 atoms): 83 s on 16 vCPUs (Intel Xeon).", "r²SCAN+rVV10 potentials and edges of a bulk crystal in our DFT code (3 atoms): 3 s on 16 vCPUs (AMD EPYC).", "HSE06 band edges of a bulk crystal in our DFT code (3 atoms): 7 s on 16 vCPUs (Intel Xeon).", "r²SCAN+rVV10 relaxation of a slab in our DFT code, 3 runs (8 to 29 atoms): 26 to 214 s each on 16 vCPUs (Intel Xeon).", "r²SCAN+rVV10 single point of a slab in our DFT code, 3 runs (8 to 29 atoms): 31 to 376 s each on 16 vCPUs (Intel Xeon)."]}